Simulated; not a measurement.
{"formula": "KNaPo", "space_group": "Pnma", "property": "band gap", "method": {"name": "HSE06, without phonons or spin–orbit coupling, but for the values that name the coupling", "program": "dft", "known_error": "We have no test against measurement on compounds of Po or At, and in our tests on 56 of Tl, Pb or Bi, HSE06 without spin–orbit coupling missed the measured gap by 0.5 eV on average, and was usually too wide."}, "notes": ["The change that spin–orbit coupling makes to the gap is from HSE06 made self-consistent with it.", "In our tests on 16 gaps under 4 eV, HSE06 with the coupling was 0.2 eV narrower than measured on average, and it can be 1 eV narrower in an ionic crystal.", "The remaining notes are on the crystal's structure and ground state.", "Nearly all the compounds of Po from which the hull is built are copies of like elements' compounds, so a missing competing phase is likelier than usual."], "structure": {"cell": {"a": 8.675, "b": 5.227, "c": 9.408}, "sites": [["K", "4c", 0.0115, 0.25, 0.1895], ["Na", "4c", 0.1475, 0.25, 0.5742], ["Po", "4c", 0.2759, 0.25, 0.8949]], "relaxed_in": "r²SCAN+rVV10", "starting_structure": "a guess, made by putting other elements into another crystal's structure, with its cell estimated from like compounds, by learned potentials and a fit to DFT's volumes"}, "values": {"band_gap_eV": 1.94, "gap_type": "direct", "valence_top_at": "Γ", "conduction_bottom_at": "Γ", "least_direct_gap_eV": 1.94, "band_gap_with_spin_orbit_eV": 1.24, "least_direct_gap_with_spin_orbit_eV": 1.24}, "ground_state": {"method": "r²SCAN+rVV10", "program": "dft", "energy_above_hull_meV_per_atom": 0, "band_gap_eV": 1.79, "band_gap_with_spin_orbit_eV": 1.18, "magnetic_order": "none"}, "run_times": {"this_property": ["HSE06 single point with band energies (12 atoms, 45 k-points, bands at 6 k-points): 30 s on 16 vCPUs (AMD EPYC).", "HSE06 single point (12 atoms, 8 k-points): 6 s on 16 vCPUs (AMD EPYC).", "HSE06+SOC single point (12 atoms, 8 k-points): 4.5 min on 16 vCPUs (Intel Xeon).", "Together these used 82 vCPU-minutes."]}}